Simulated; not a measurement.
{"formula": "La3AuGa3Ge2", "space_group": "P-62m", "property": "plasma frequency and Fermi velocity", "method": {"name": "r²SCAN", "program": "The DFT code and BoltzTraP2 26.3.1", "known_error": "In our tests on 28 metals, its plasma frequencies missed the measured ones by 13% in the median and were mostly too high, most of all in the magnets Fe and FeSn, at 1.7 and 2.6 times the measured."}, "notes": ["BoltzTraP2 interpolated the bands from 231 irreducible k-points. The sums over the Fermi surface are at 300 K, without spin–orbit coupling. The plasma frequency is Drude's, unscreened. All electrons are taken to have one mean free path λ, which isn't calculated. Correlations that make electrons heavier are left out."], "structure": {"cell": {"a": 7.397, "c": 4.418}, "sites": [["La", "3f", 0.4111, 0, 0], ["Au", "1a", 0, 0, 0], ["Ga", "3g", 0.7685, 0, 0.5], ["Ge", "2d", "1/3", "2/3", 0.5]], "relaxed_in": "r²SCAN", "starting_structure": "a guess, made by putting other elements into a known structure and scaling its cell"}, "values": {"plasma_frequency_eV": 2.85, "rms_fermi_velocity_1e5_m_per_s": 3.8, "resistivity_times_mean_free_path_1e-16_ohm_m2": 24.8, "lowest_plasma_frequency_eV": 2.49, "highest_plasma_frequency_eV": 3.02, "resistivity_times_mean_free_path_along_best_axis_1e-16_ohm_m2": 23.6, "resistivity_times_mean_free_path_along_worst_axis_1e-16_ohm_m2": 27.5}, "ground_state": {"method": "r²SCAN", "program": "dft", "energy_above_hull_meV_per_atom": 147, "magnetic_order": "none"}, "notes_on_the_results": {"notes": ["The plasma frequency is 3.02 eV in the ab plane and 2.49 along c, with a root mean square of 2.85. On their own k-mesh, these sums have 0.50 states per eV and atom at the Fermi level.", "The resistivity times λ is 23.6 × 10⁻¹⁶ Ω m² in the ab plane and 27.5 along c, with a harmonic mean of 24.8."]}, "run_times": {"this_property": ["r²SCAN single point with band energies, 2 runs (9 atoms, 243 k-points): 29 s (bands at 48 k-points) and 44 s (bands at 96 k-points) on 4 vCPUs (AMD EPYC).", "r²SCAN single point with band energies, 3 runs (9 atoms, 243 k-points): from 20 s (bands at 231 k-points) to 36 s (bands at 320 k-points) on 16 vCPUs (AMD EPYC), summing to 88 s.", "BoltzTraP2, band interpolation and Boltzmann transport, 3 runs (9 atoms): from 3 s (4 bands, 48 irreducible k-points) to 3 s (4 bands, 231 irreducible k-points) on 4 vCPUs (AMD EPYC), summing to 9 s.", "Together these used 29 vCPU-minutes."]}}